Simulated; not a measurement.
{"material": "amorphous Ge₁₃As₇Se₅₁.₂Te₂₈.₈", "family": "chalcogenide glasses", "design": {"Ge": 13, "As": 7, "Sb": 0, "Si": 0, "Ga": 0, "chalcogens": {"Se": 64, "Te": 36}}, "nominal_atomic_percent": {"Ge": 13, "As": 7, "Se": 51.2, "Te": 28.8}, "method": "One small cell of this glass, which a learned potential quenched from the melt. r²SCAN-D3 in the DFT code relaxed the atoms without spin, in a cell whose volume the potential had set, and HSE06 was run on the result. A gap lies between a cell's highest filled and lowest empty levels at Γ. The gap without tail states leaves about four orbitals per hundred atoms out of each band. The formation energy is from the elements' crystals, with no correction. The quench is many orders of magnitude faster than any real melt's, and the glass has no hydrogen or pores, so a deposited film may be denser or lighter. This composition may crystallise or unmix when it is really melted. In tests r²SCAN-D3 lowered the potential's resting cells by 20 to 75 meV/atom, so the potential's structures are approximate.", "check_against_measurements": "None of these values has been checked against measurements.", "atoms_in_the_cell": {"As": 6, "Ge": 10, "Se": 41, "Te": 23}, "shows_crystalline_order": false, "formation_energy_ev_per_atom": -0.014, "r2scan_gap_ev": 0.839, "r2scan_gap_without_tail_states_ev": 1.321, "hse06_gap_ev": 1.294, "hse06_gap_without_tail_states_ev": 1.82, "relaxation": {"converged": true, "steps": 21, "energy_change_ev": -3.111, "largest_force_left_ev_per_angstrom": 0.045}, "structure_from_the_learned_potential": {"cubic_cell_side_angstrom": 13.839, "positions_angstrom": {"As": [[9.29, 3.297, 6.97], [4.563, 2.787, 2.5], [5.769, 13.162, 10.699], [3.502, 5.808, 7.376], [4.646, 7.209, 4.175], [4.601, 5.734, 10.767]], "Ge": [[11.26, 2.035, 4.656], [12.266, 2.937, 8.246], [1.334, 4.35, 9.729], [7.271, 5.675, 1.91], [7.734, 6.938, 9.518], [13.749, 3.005, 1.661], [10.929, 0.24, 1.394], [13.771, 8.898, 4.789], [10.09, 7.087, 12.182], [0.299, 2.438, 12.565]], "Se": [[1.46, 11.62, 0.796], [1.835, 4.056, 7.425], [7.647, 11.644, 10.595], [9.265, 8.083, 0.356], [3.854, 3.572, 0.334], [2.272, 6.425, 10.462], [2.552, 12.992, 8.859], [0.151, 1.387, 7.731], [11.647, 4.014, 6.102], [5.579, 7.852, 10.053], [0.94, 5.942, 3.234], [7.715, 1.792, 11.771], [12.282, 12.609, 2.712], [12.809, 4.629, 9.816], [6.329, 0.241, 12.871], [12.459, 7.273, 12.426], [9.405, 8.386, 10.354], [0.784, 1.053, 0.604], [9.589, 4.778, 12.012], [4.521, 0.444, 1.9], [0.349, 6.66, 5.436], [0.051, 4.531, 13.68], [0.323, 9.961, 10.44], [9.057, 1.528, 5.365], [13.248, 10.184, 6.726], [6.072, 6.6, 0.087], [6.841, 1.221, 9.615], [9.608, 6.066, 1.549], [7.009, 7.026, 3.822], [5.26, 8.712, 6.048], [1.962, 9.669, 3.791], [7.872, 4.732, 10.398], [8.637, 13.686, 1.921], [2.073, 2.476, 11.001], [10.191, 1.977, 8.772], [7.99, 6.769, 7.129], [5.075, 4.554, 8.723], [1.122, 3.595, 3.607], [4.372, 5.063, 5.239], [3.112, 1.385, 5.429], [11.961, 1.849, 11.738]], "Te": [[3.453, 10.651, 9.341], [11.495, 13.392, 12.759], [12.382, 9.817, 12.278], [7.164, 3.114, 2.212], [8.348, 12.09, 6.663], [11.095, 2.855, 2.1], [6.939, 10.495, 8.42], [6.188, 12.663, 5.06], [10.241, 7.884, 6.762], [3.1, 9.908, 6.612], [3.081, 11.864, 12.66], [8.565, 11.198, 1.255], [13.677, 8.356, 8.47], [9.773, 9.513, 4.57], [4.982, 9.951, 13.212], [5.908, 10.702, 1.866], [1.408, 9.112, 1.326], [2.885, 13.408, 3.654], [12.953, 0.074, 4.811], [0.018, 13.125, 9.231], [11.933, 8.897, 2.969], [5.239, 0.795, 6.766], [3.735, 6.042, 0.958]]}}, "structure_relaxed_by_dft": {"cubic_cell_side_angstrom": 13.839, "positions_angstrom": {"As": [[9.061, 2.976, 7.11], [4.39, 2.796, 2.566], [5.439, 13.492, 10.328], [3.69, 5.833, 7.543], [5.039, 7.329, 4.401], [4.434, 5.832, 11.018]], "Ge": [[11.643, 2.101, 4.712], [12.024, 3.031, 8.392], [1.384, 4.325, 9.664], [7.351, 5.518, 2.139], [7.509, 7.092, 9.678], [13.717, 2.967, 1.69], [10.988, 0.053, 1.063], [13.824, 8.674, 4.489], [10.031, 7.109, 12.197], [0.397, 2.551, 12.597]], "Se": [[1.664, 11.722, 0.363], [2.081, 4.004, 7.418], [7.029, 11.784, 10.885], [9.279, 7.782, 0.541], [3.893, 3.413, 0.304], [2.109, 6.426, 10.493], [2.31, 13.145, 9.154], [13.635, 1.532, 7.355], [10.967, 4.458, 6.835], [5.292, 7.945, 10.17], [1.423, 5.722, 3.513], [7.727, 1.715, 11.54], [12.378, 12.394, 2.265], [12.898, 4.662, 9.917], [5.763, 0.721, 12.46], [12.398, 7.397, 12.262], [9.024, 8.63, 10.712], [0.803, 1.078, 0.57], [9.748, 4.859, 11.642], [4.852, 0.49, 2.095], [0.64, 6.657, 5.603], [0.147, 4.614, 0.001], [0.336, 10.105, 10.24], [9.354, 1.402, 5.318], [13.667, 10.365, 6.25], [6.25, 6.435, 0.235], [6.779, 1.394, 9.291], [9.656, 5.685, 1.554], [7.369, 7.114, 3.909], [5.527, 9.219, 5.848], [1.894, 8.957, 2.994], [7.587, 4.87, 10.592], [8.669, 13.66, 1.553], [2.157, 2.497, 10.994], [10.098, 1.854, 9.052], [7.915, 6.887, 7.343], [5.021, 4.497, 9.109], [1.05, 3.403, 3.711], [4.958, 5.186, 5.643], [3.018, 0.745, 5.576], [12.042, 2.035, 11.74]], "Te": [[2.995, 10.71, 8.755], [11.601, 13.472, 12.364], [12.303, 9.94, 12.08], [7.037, 3.038, 2.71], [8.464, 12.211, 7.052], [11.11, 2.507, 2.012], [6.923, 10.582, 8.666], [6.413, 12.616, 5.308], [10.148, 8.239, 7.295], [3.036, 10.075, 6.061], [3.549, 11.455, 12.461], [8.755, 11.089, 1.684], [13.374, 8.704, 8.216], [10.049, 9.816, 5.075], [5.085, 9.519, 13.662], [6.106, 10.599, 2.112], [0.701, 9.417, 0.739], [3.242, 13.023, 3.629], [12.847, 13.522, 4.52], [13.597, 13.197, 8.765], [11.617, 8.458, 3.195], [5.48, 1.175, 6.367], [3.831, 5.88, 0.817]]}}, "run_times": ["a learned potential's quench at 0.5 K/ps in LAMMPS, 4 melts to a run, 4 runs (399 to 400 atoms): 5,298 to 5,511 s each on 4 vCPUs (AMD EPYC).", "a learned potential's quench of 6 small cells in LAMMPS (80 atoms): 155 s on 4 vCPUs (Intel Xeon).", "r²SCAN-D3 relaxation, 6 runs (79 to 81 atoms): 175 to 844 s each on 16 vCPUs (AMD EPYC).", "r²SCAN-D3 single point, 6 runs (79 to 81 atoms): 11 to 38 s each on 16 vCPUs (AMD EPYC, Intel Xeon).", "HSE06 single point, 6 runs (79 to 81 atoms): 38 to 99 s each on 16 vCPUs (AMD EPYC, Intel Xeon)."]}